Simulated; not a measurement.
{"series": "Adsorption of aromatic rings on amorphous SiO₂ with 4.1 F per nm²", "what_changes": "the ring", "about": "These values are gathered from the members' own records, and the series may have further members that aren't given here. A pair of members is compared in the methods that have both. The methods disagree on it if two put it in opposite orders, each by more than any stated margin, and it's otherwise too close to tell if one is within that margin. Signs are counted likewise. A percentage is null where the mean size is within the margin. Agreement between methods doesn't show that they're right.", "quantities": [{"quantity": "adsorption energy, in eV", "methods_and_checks": ["Plane-wave PAW DFT, with one adsorbate in a periodic slab's cell. A learned potential proposed the poses, r²SCAN+rVV10 relaxed the best, and the other functionals took its lowest structure, which they relaxed again on metals and left as it was elsewhere, so another form may be lower in them. Each value is for the lowest structure found in which the adsorbate stays whole, counted from the clean slab and the free adsorbate, and is negative for binding. A member that reacted in every start, or in effect in its lowest structure, is missing. Reactions weren't searched for and no barrier was calculated, so a member with no remark on a lower product may be only metastable too. Members can also differ in their cell, as each one's coverage shows, and unlike surfaces in their slab's thickness and in how fully they're ended."], "members": [{"member": "C6H6", "note": "0.7 per nm²; no bond to the surface, reaching below the outermost atoms; counted from a metastable form of the clean slab; its class is unchecked against measurements", "r²SCAN+rVV10": -0.52, "rev-vdW-DF2": -0.45, "RPBE-D3": -0.48, "HSE06-D3": -0.63, "ωB97M-V": -0.58}, {"member": "pyridine", "note": "0.7 per nm²; N bonded to the surface's Si at 2.09 Å; counted from a metastable form of the clean slab; its class is unchecked against measurements", "r²SCAN+rVV10": -0.68, "rev-vdW-DF2": -0.62, "RPBE-D3": -0.5, "HSE06-D3": -0.67, "ωB97M-V": -0.68}, {"member": "pyrrole", "note": "0.7 per nm²; no bond to the surface, reaching below the outermost atoms; counted from a metastable form of the clean slab; its class is unchecked against measurements", "r²SCAN+rVV10": -0.5, "rev-vdW-DF2": -0.43, "RPBE-D3": -0.45, "HSE06-D3": -0.54, "ωB97M-V": -0.53}, {"member": "thiophene", "note": "0.7 per nm²; no bond to the surface, reaching below the outermost atoms; counted from a metastable form of the clean slab; its class is unchecked against measurements", "r²SCAN+rVV10": -0.5, "rev-vdW-DF2": -0.44, "RPBE-D3": -0.47, "HSE06-D3": -0.62, "ωB97M-V": -0.55}, {"member": "imidazole", "note": "0.7 per nm²; N bonded to the surface's Si at 1.89 Å, hydrogen-bonded, reaching below the outermost atoms; counted from a metastable form of the clean slab; its class is unchecked against measurements; its own record has a doubt", "r²SCAN+rVV10": -1.17, "rev-vdW-DF2": -0.99, "RPBE-D3": -0.74, "HSE06-D3": -1.19, "ωB97M-V": -1.2}, {"member": "triazole", "note": "0.7 per nm²; N bonded to the surface's Si at 2.03 Å; counted from a metastable form of the clean slab; its class is unchecked against measurements", "r²SCAN+rVV10": -0.64, "rev-vdW-DF2": -0.58, "RPBE-D3": -0.44, "HSE06-D3": -0.62, "ωB97M-V": -0.65}, {"member": "benzotriazole", "note": "0.7 per nm²; no bond to the surface, reaching below the outermost atoms; counted from a metastable form of the clean slab; its class is unchecked against measurements", "r²SCAN+rVV10": -0.84, "rev-vdW-DF2": -0.72, "RPBE-D3": -0.71, "HSE06-D3": -0.89, "ωB97M-V": -0.89}], "agreement": {"margin": 0.05, "all methods": {"on_each_member's_sign": {"agree": 7, "disagree": 0}, "on_each_pair's_order": {"agree": 10, "disagree": 0, "too_close_to_tell": 11}}, "rev-vdW-DF2 against r²SCAN+rVV10": {"on_each_member's_sign": {"agree": 7, "disagree": 0}, "on_each_pair's_order": {"agree": 17, "disagree": 0, "too_close_to_tell": 4}, "mean_difference": 0.0886, "mean_absolute_difference_as_percent_of_the_mean_size": 12.8, "mean_absolute_difference_in_changes_between_members_as_percent_of_their_mean_size": 17.2}, "RPBE-D3 against r²SCAN+rVV10": {"on_each_member's_sign": {"agree": 7, "disagree": 0}, "on_each_pair's_order": {"agree": 10, "disagree": 0, "too_close_to_tell": 11}, "mean_difference": 0.151, "mean_absolute_difference_as_percent_of_the_mean_size": 21.9, "mean_absolute_difference_in_changes_between_members_as_percent_of_their_mean_size": 57.9}, "HSE06-D3 against r²SCAN+rVV10": {"on_each_member's_sign": {"agree": 7, "disagree": 0}, "on_each_pair's_order": {"agree": 13, "disagree": 0, "too_close_to_tell": 8}, "mean_difference": -0.0443, "mean_absolute_difference_as_percent_of_the_mean_size": 7.6, "mean_absolute_difference_in_changes_between_members_as_percent_of_their_mean_size": 24.2}, "ωB97M-V against r²SCAN+rVV10": {"on_each_member's_sign": {"agree": 7, "disagree": 0}, "on_each_pair's_order": {"agree": 17, "disagree": 0, "too_close_to_tell": 4}, "mean_difference": -0.0329, "mean_absolute_difference_as_percent_of_the_mean_size": 4.7, "mean_absolute_difference_in_changes_between_members_as_percent_of_their_mean_size": 9.8}}}]}